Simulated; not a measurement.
{"material": "P4₂/mnm IrO₂(101) on I-4 InPS₄(100)", "family": "metals on semiconductors and insulators", "design": {"substrate": "InPS4", "film": "IrO2", "fit": 1}, "method": "One abrupt interface between two stoichiometric slabs in vacuum, at 0 K, with the film strained to the substrate. Indices are on the axes of each space group's standard setting. Each crystal was relaxed beforehand in r²SCAN+rVV10 in VASP. The learned potential PET-MAD ranked its faces and endings, and with D3 chose the arrangement, and but for magnetic metals and some other magnets set the film's thinning and inner displacements and each slab's far face, which DFT holds as they are. r²SCAN+rVV10 in our DFT code (PAW, 480 eV, dipole correction) relaxed up to 6 Å on each side of the interface, and the same atoms of each slab alone, for up to three pairs of endings. The values are those of the pair with the highest work of separation less the cost of its two cuts, which is the potential's less what the bare slabs gain in DFT. Band edges are those of the unstrained bulk crystals in HSE06, plus any spin–orbit shift from r²SCAN in VASP, lined up by the atoms' potentials in each slab's middle, and followed to the interface along any field there.", "check_against_measurements": {"summary": "The barriers were compared with published measurements on 249 pairs, whatever face was measured and with a pair's two barriers related by its measured gap, and were 0.45 eV off for electrons and 0.53 for holes (root mean square), with the largest misses on wide gaps. Their differences between two substrates under one metal beat predicting none, though for electrons only narrowly without the gaps of over 5 eV, but those between two metals on one substrate didn't: they were 0.44 eV off against 0.38, though 70% of those measured at 0.2 eV or more had the right sign. The works were compared with those of 62 pairs, mostly from liquid drops on ceramics or glass and then raised by 28% (the median by which the solid metals' calculated surface energies exceed their liquids' measured surface tensions), and were 0.76 J/m² too high on average, most of all on nitrides, SiC and diamond, and their differences were worse than predicting none (1.04 against 0.54 J/m²). The dipole is unchecked. Where two metals' barriers were calculated to differ by 0.65 eV or more, the measured difference was typically a third of that, so a ranking of metals is the calculation's, and may not hold in real contacts. The 25 electron barriers that were calculated at 0.6 eV or less, with 1.5 eV or more for holes, were 0.5 eV too low on average. About a fifth of the library was added after this comparison: most of its magnets, ordered alloys and semimetals, every crystal of over 24 atoms, and those with Pr, Nd or a noble gas. Eleven electron barriers with those metals, seven of them Cr's, were then 0.77 eV off, or 0.43 without Cr on BN, which was 2.2 eV too low. Three more were stopped unfinished.", "properties": {"electron barrier": {"bar": "missed, with an error in a change of substrate of 0.63 eV, against a bar of 0.40 and 1.31 for predicting no change", "least_change_taken_as_resolved": "0.65 eV"}, "hole barrier": {"bar": "missed, with an error in a change of substrate of 0.80 eV, against a bar of 0.40 and 1.71 for predicting no change", "least_change_taken_as_resolved": "0.8 eV"}}, "failed": {"a barrier's change between two metals on one substrate": "an error of 0.44 eV, against a bar of 0.40 and 0.38 for predicting no change", "work of separation": "an error in a change of 1.04 J/m², against a bar of 0.45 and 0.54 for predicting no change"}}, "known_limit": "Against measurements of liquid metals on crystals with a gap, this method's works of separation did worse than predicting no change. They are those of ideal, clean faces, and can be many times the measured ones, above all on diamond, SiC and nitrides. Our DFT code often warns that a k-mesh, which is shifted off Γ, lacks the crystal's symmetry. For 107 bulk crystals with that warning, the HSE06 gaps were within 0.1 eV of VASP's. Its effect on the slabs is untested.", "warnings": ["Nothing tests how far the two crystals would react in time, or whether this interface could be grown. Other faces, endings or oxygen contents can give very different values."], "caution": "Some of these results are doubtful; see the notes after them.", "substrate": {"formula": "InPS4", "space_group": "I-4", "lattice_lengths_A": [5.637, 5.637, 9.058], "face": "(100)", "cells_in_the_ending": 1, "outer_planes_before_relaxing": "S₂, InP at 1.3 Å, S₂ at 2.6 Å, S₂ at 2.9 Å (the cut goes through a plane of S₃, and leaves it partly filled, with S₂)", "on_the_relaxed_bare_face": "each element's outermost atom lies at a depth of 0.0 Å for S, 1.2 Å for P and 2.0 Å for In", "hse06_gap_eV": 3.47, "r2scan_rvv10_gap_without_spin_orbit_coupling_eV": 2.81, "spin_orbit_coupling_included": true, "bare_ionisation_energy_eV": 7.36, "bare_electron_affinity_eV": 3.89}, "film": {"formula": "IrO2", "space_group": "P4_2/mnm", "lattice_lengths_A": [4.47, 4.47, 3.159], "face": "(101)", "cells_in_the_ending": 1, "outer_planes_before_relaxing": "O₂, Ir₂ at 0.8 Å, O₂ at 1.6 Å, O₂ at 2.6 Å", "on_the_relaxed_bare_face": "each element's outermost atom lies at a depth of 0.0 Å for O and 0.7 Å for Ir", "note": "The lattice lengths are the unstrained crystal's, and the bare levels the strained film's.", "bare_work_function_eV": 5.38}, "fit": "2 cells of IrO₂(101) on 1 of InPS₄(100), with [10-1] along [010], in 51.1 Å² and 102 atoms; the film is strained by +3.0% and +1.3% in the plane and −1.6% along its normal", "values": {"electron_barrier_eV": 2.4, "hole_barrier_eV": 1.06, "work_of_separation_J_per_m2": 1.22, "shortest_distance_across_A": 1.78, "interface_dipole_eV": -0.92}, "standard_errors": {}, "definitions": {"electron_barrier_eV": "The substrate's conduction edge less the Fermi level.", "hole_barrier_eV": "The Fermi level less the substrate's valence edge.", "work_of_separation_J_per_m2": "The energy to part the interface into two relaxed slabs, with the film still strained.", "shortest_distance_across_A": "The shortest distance between an atom of the substrate and one of the film.", "interface_dipole_eV": "How far joining raises the film's levels against the substrate's, from where a common vacuum level puts them."}, "search": ["the learned potential PET-MAD, with D3's dispersion, relaxed 32 placings, and has a work of separation of 1.21 J/m² for this one", "InPS₄ ends, before relaxing and in one cell of its face, in S₂, InP at 1.3 Å, S₂ at 2.6 Å, S₂ at 2.9 Å (the cut goes through a plane of S₃, and leaves it partly filled, with S₂)", "IrO₂ ends, before relaxing and in one cell of its face, in O₂, Ir₂ at 0.8 Å, O₂ at 1.6 Å, O₂ at 2.6 Å"], "other_endings": [], "bonding": "shortest distance across 1.78 Å (O–P, the film's atom first); contacts within 1.17 times their covalent radii and 0.7 Å of both atoms' shortest: O–P 2.0 per nm² at 1.78 Å, O–In 3.9 per nm² at 2.16–2.26 Å, Ir–S 5.9 per nm² at 2.25–2.36 Å", "structure": {"cell_A": [[5.637, 0.0, 0.0], [0.0, 9.058, 0.0], [0.0, 0.0, 46.08]], "symbols": "S S In P S S S S In P S S S S In P S S S S In P S S S S In P S S S S In P S S S S In P S S O O Ir Ir O O O O Ir Ir O O O O Ir Ir O O O O Ir Ir O O O O Ir Ir O O O O Ir Ir O O O O Ir Ir O O O O Ir Ir O O O O Ir Ir O O O O Ir Ir O O", "substrate_atoms": 42, "positions_from_the_learned_potential_A": [[3.79, 7.94, 6.92], [1.34, 5.67, 7.08], [5.18, 8.21, 8.92], [2.59, 6.72, 8.08], [4.07, 5.72, 9.23], [1.82, 7.91, 9.63], [1.07, 3.35, 9.74], [4.23, 1.2, 10.0], [2.82, 4.53, 11.08], [5.63, 2.24, 11.08], [1.33, 1.14, 12.15], [4.55, 3.34, 12.43], [3.91, 7.87, 12.55], [1.47, 5.71, 12.81], [0.0, 0.0, 13.9], [2.82, 6.79, 13.9], [4.17, 5.71, 14.99], [1.73, 7.87, 15.25], [1.09, 3.34, 15.37], [4.29, 1.18, 15.63], [2.82, 4.53, 16.72], [0.0, 2.26, 16.72], [1.35, 1.18, 17.81], [4.55, 3.34, 18.07], [3.91, 7.87, 18.19], [1.47, 5.71, 18.45], [0.0, 0.0, 19.54], [2.82, 6.79, 19.54], [4.17, 5.71, 20.63], [1.72, 7.88, 20.89], [1.12, 3.47, 21.32], [4.34, 1.26, 21.26], [2.9, 4.66, 22.55], [5.62, 2.24, 22.5], [1.15, 1.06, 23.68], [4.48, 3.24, 23.89], [2.89, 6.81, 23.73], [2.39, 4.53, 25.97], [5.36, 0.77, 25.74], [3.24, 6.49, 25.78], [5.26, 7.32, 25.84], [2.35, 8.44, 26.11], [4.55, 8.57, 39.16], [1.74, 8.13, 39.16], [3.29, 7.33, 38.39], [0.47, 0.29, 38.39], [2.15, 1.31, 37.65], [4.97, 1.78, 37.66], [0.75, 8.62, 36.61], [3.57, 8.06, 36.61], [5.23, 7.18, 35.88], [2.41, 0.44, 35.88], [4.07, 1.28, 35.1], [1.25, 1.81, 35.1], [2.64, 8.59, 34.09], [5.46, 8.08, 34.09], [1.47, 7.21, 33.32], [4.29, 0.41, 33.32], [0.29, 1.29, 32.54], [3.13, 1.81, 32.56], [4.52, 8.62, 31.54], [1.69, 8.1, 31.55], [3.35, 7.24, 30.78], [0.54, 0.42, 30.75], [2.14, 1.34, 29.95], [4.97, 1.78, 30.0], [0.8, 8.59, 28.96], [3.61, 8.14, 28.97], [5.23, 7.17, 28.23], [2.39, 0.41, 28.12], [4.01, 1.39, 27.31], [1.01, 1.68, 27.3], [4.55, 4.04, 39.16], [1.74, 3.6, 39.16], [3.29, 2.8, 38.39], [0.47, 4.81, 38.39], [2.15, 5.84, 37.65], [4.97, 6.31, 37.66], [0.75, 4.09, 36.61], [3.57, 3.53, 36.61], [5.23, 2.66, 35.88], [2.41, 4.97, 35.88], [4.07, 5.81, 35.1], [1.25, 6.34, 35.1], [2.64, 4.06, 34.09], [5.46, 3.55, 34.09], [1.47, 2.68, 33.32], [4.29, 4.94, 33.32], [0.31, 5.8, 32.58], [3.14, 6.36, 32.56], [4.52, 4.06, 31.55], [1.7, 3.55, 31.56], [3.34, 2.68, 30.78], [0.53, 4.94, 30.8], [2.23, 5.75, 30.12], [5.04, 6.4, 30.08], [0.75, 4.0, 29.02], [3.55, 3.54, 28.97], [5.2, 2.61, 28.26], [2.33, 4.91, 28.26], [3.86, 5.96, 27.57], [1.17, 6.26, 27.71]], "relaxed_positions_A": [[3.79, 7.94, 6.92], [1.34, 5.67, 7.08], [5.18, 8.21, 8.92], [2.59, 6.72, 8.08], [4.07, 5.72, 9.23], [1.82, 7.91, 9.63], [1.07, 3.35, 9.74], [4.23, 1.2, 10.0], [2.82, 4.53, 11.08], [5.63, 2.24, 11.08], [1.33, 1.14, 12.15], [4.55, 3.34, 12.43], [3.91, 7.87, 12.55], [1.47, 5.71, 12.81], [0.0, 0.0, 13.9], [2.82, 6.79, 13.9], [4.17, 5.71, 14.99], [1.73, 7.87, 15.25], [1.09, 3.34, 15.37], [4.29, 1.18, 15.63], [2.82, 4.53, 16.72], [0.0, 2.26, 16.72], [1.35, 1.18, 17.81], [4.55, 3.34, 18.07], [3.91, 7.87, 18.19], [1.47, 5.71, 18.45], [0.0, 0.0, 19.54], [2.82, 6.79, 19.54], [4.17, 5.71, 20.63], [1.72, 7.89, 20.89], [1.09, 3.51, 21.32], [4.33, 1.27, 21.29], [2.9, 4.67, 22.58], [5.65, 2.24, 22.52], [1.2, 1.05, 23.67], [4.48, 3.18, 23.95], [3.05, 6.82, 23.7], [2.37, 4.58, 25.9], [5.23, 0.89, 25.63], [3.31, 6.51, 25.79], [5.31, 7.46, 25.81], [2.35, 8.47, 26.05], [4.53, 8.65, 39.07], [1.71, 8.2, 39.07], [3.27, 7.41, 38.3], [0.44, 0.36, 38.3], [2.12, 1.39, 37.57], [4.95, 1.86, 37.57], [0.73, 8.7, 36.52], [3.54, 8.14, 36.52], [5.2, 7.26, 35.79], [2.38, 0.52, 35.79], [4.04, 1.36, 35.01], [1.22, 1.89, 35.01], [2.61, 8.67, 34.01], [5.44, 8.16, 34.0], [1.45, 7.29, 33.24], [4.26, 0.49, 33.24], [0.27, 1.36, 32.46], [3.08, 1.88, 32.47], [4.5, 8.69, 31.46], [1.68, 8.17, 31.46], [3.33, 7.3, 30.71], [0.52, 0.49, 30.67], [2.12, 1.41, 29.89], [4.93, 1.86, 29.95], [0.79, 8.65, 28.9], [3.61, 8.22, 28.92], [5.22, 7.24, 28.16], [2.37, 0.46, 28.04], [3.97, 1.45, 27.29], [0.95, 1.72, 27.23], [4.53, 4.12, 39.07], [1.71, 3.68, 39.07], [3.27, 2.88, 38.3], [0.44, 4.89, 38.3], [2.12, 5.92, 37.57], [4.95, 6.39, 37.57], [0.73, 4.17, 36.52], [3.54, 3.61, 36.52], [5.2, 2.73, 35.79], [2.38, 5.04, 35.79], [4.04, 5.89, 35.01], [1.22, 6.42, 35.01], [2.61, 4.14, 34.01], [5.44, 3.63, 34.0], [1.45, 2.76, 33.24], [4.26, 5.02, 33.24], [0.28, 5.89, 32.49], [3.1, 6.43, 32.48], [4.48, 4.14, 31.47], [1.67, 3.62, 31.48], [3.3, 2.76, 30.7], [0.49, 5.01, 30.74], [2.17, 5.84, 30.04], [4.99, 6.44, 30.02], [0.72, 4.06, 28.98], [3.55, 3.64, 28.92], [5.18, 2.69, 28.2], [2.3, 4.99, 28.2], [3.83, 6.04, 27.43], [1.14, 6.32, 27.59]], "largest_force_eV_per_A": 0.099}, "notes_on_the_results": {"warnings": ["InPS₄'s bare levels, and so the dipole, are those of its partly filled plane, and may be far from a real surface's. So may the line-up, where the crystals hardly bond.", "The joined cell has rearranged, moving an atom of S in InPS₄ by 2.3 Å, and another search could end elsewhere."]}, "run_times": ["structure search with the learned potential PET-MAD and D3 (102 atoms): 451 s on 16 vCPUs (AMD EPYC).", "r²SCAN+rVV10 potentials and edges of a bulk crystal in our DFT code (6 atoms): 9 s on 16 vCPUs (AMD EPYC).", "HSE06 band edges of a bulk crystal in our DFT code (6 atoms): 31 s on 16 vCPUs (Intel Xeon).", "r²SCAN+rVV10 relaxation of a slab in our DFT code, 3 runs (42 to 102 atoms): 43 to 372 s each on 16 vCPUs (AMD EPYC).", "r²SCAN+rVV10 single point of a slab in our DFT code, 3 runs (42 to 102 atoms): 31 to 179 s each on 16 vCPUs (AMD EPYC, Intel Xeon)."]}